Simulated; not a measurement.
{"series": "Cl at the Σ11 (113)[1-10] symmetric tilt boundary of bcc metals", "what_changes": "the host", "about": "These values are gathered from the members' own records, and the series may have further members that aren't given here. A pair of members is compared in the methods that have both. The methods disagree on it if two put it in opposite orders, each by more than any stated margin, and it's otherwise too close to tell if one is within that margin. Signs are counted likewise. A percentage is null where the mean size is within the margin. Agreement between methods doesn't show that they're right.", "quantities": [{"quantity": "segregation energy, in eV: the guest's lowest form at the boundary less its lowest in the bulk, so negative where it's bound", "methods_and_checks": ["r²SCAN relaxations, from a learned potential's search, with the other methods as single points on those structures, scaled to their own lattices. They're at 0 K, with one guest in a small periodic cell. In our tests on 14 cases in metals, twice the area moved the lowest segregation energy by 0.04 eV on average (6% of the mean size, and at most 0.20 eV), and the change in the work of separation by 0.05 eV on average (5% of the mean size, and at most 0.39 eV). Harder searches on other potentials found a form over 0.05 eV lower, in the bulk or at the boundary, in none of 40 random cases, and on the faces in 1 of 40. This sort missed its lab check, of segregation energies in metals. Differences between guests' enthalpies in one metal were off by 0.43 eV, or 139% of their measured size. The median of three of our higher-energy boundaries stood for a polycrystal. Ours is the lowest site's energy at 0 K, while a measurement is made hot, and averages over many sites."], "members": [{"member": "Mo", "r²SCAN": -2.59, "PBEsol": -2.28, "RPBE": -2.2}, {"member": "W", "r²SCAN": -3.28, "PBEsol": -2.87, "RPBE": -2.8}], "agreement": {"margin": 0.05, "all methods": {"on_each_member's_sign": {"agree": 2, "disagree": 0}, "on_each_pair's_order": {"agree": 1, "disagree": 0}}, "PBEsol against r²SCAN": {"on_each_member's_sign": {"agree": 2, "disagree": 0}, "on_each_pair's_order": {"agree": 1, "disagree": 0}, "mean_difference": 0.36, "mean_absolute_difference_as_percent_of_the_mean_size": 12.3, "mean_absolute_difference_in_changes_between_members_as_percent_of_their_mean_size": 14.5}, "RPBE against r²SCAN": {"on_each_member's_sign": {"agree": 2, "disagree": 0}, "on_each_pair's_order": {"agree": 1, "disagree": 0}, "mean_difference": 0.435, "mean_absolute_difference_as_percent_of_the_mean_size": 14.8, "mean_absolute_difference_in_changes_between_members_as_percent_of_their_mean_size": 13.0}}}, {"quantity": "change in the ideal work of separation, in eV for each guest, when the boundary is parted into two free faces, with the guest in its lowest form on or just under either face", "methods_and_checks": ["r²SCAN relaxations, from a learned potential's search, with the other methods as single points on those structures, scaled to their own lattices. They're at 0 K, with one guest in a small periodic cell. In our tests on 14 cases in metals, twice the area moved the lowest segregation energy by 0.04 eV on average (6% of the mean size, and at most 0.20 eV), and the change in the work of separation by 0.05 eV on average (5% of the mean size, and at most 0.39 eV). Harder searches on other potentials found a form over 0.05 eV lower, in the bulk or at the boundary, in none of 40 random cases, and on the faces in 1 of 40. This sort passed its lab check, of the sign of a guest's effect on cohesion in metals. Most of those measurements are loose, and the size of the change is unchecked."], "members": [{"member": "Mo", "r²SCAN": -4.1, "PBEsol": -3.72, "RPBE": -4.14}, {"member": "W", "r²SCAN": -4.68, "PBEsol": -4.21, "RPBE": -4.69}], "agreement": {"margin": 0.05, "all methods": {"on_each_member's_sign": {"agree": 2, "disagree": 0}, "on_each_pair's_order": {"agree": 1, "disagree": 0}}, "PBEsol against r²SCAN": {"on_each_member's_sign": {"agree": 2, "disagree": 0}, "on_each_pair's_order": {"agree": 1, "disagree": 0}, "mean_difference": 0.425, "mean_absolute_difference_as_percent_of_the_mean_size": 9.7, "mean_absolute_difference_in_changes_between_members_as_percent_of_their_mean_size": 15.5}, "RPBE against r²SCAN": {"on_each_member's_sign": {"agree": 2, "disagree": 0}, "on_each_pair's_order": {"agree": 1, "disagree": 0}, "mean_difference": -0.025, "mean_absolute_difference_as_percent_of_the_mean_size": 0.6, "mean_absolute_difference_in_changes_between_members_as_percent_of_their_mean_size": 5.2}}}]}